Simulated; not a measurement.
{"series": "Interstitial H at the 1/2⟨110⟩ edge dislocation in fcc elements", "what_changes": "the host", "about": "These values are gathered from the members' own records, and the series may have further members that aren't given here. A pair of members is compared in the methods that have both. The methods disagree on it if two put it in opposite orders, each by more than any stated margin, and it's otherwise too close to tell if one is within that margin. Signs are counted likewise. A percentage is null where the mean size is within the margin. Agreement between methods doesn't show that they're right.", "quantities": [{"quantity": "the binding energy at the best place found, in eV (positive for attraction)", "methods_and_checks": ["Plane-wave PAW DFT, on periodic arrays of dislocations 1 to 4 nm apart. PBEsol relaxed the structures, or RPBE those of Fe, Co and Ni, and the other methods are single points. This kind of calculation narrowly missed its check against measurements. r²SCAN gave 9 of 13 bindings within a factor of 1.5 (median error 18%), while H in Al, N in Fe, O in Ta and Ag in Al were 36 to 70% too weak. Differences between like cases had 13 of 16 signs right, but a median error of 53%, where 50% was allowed. That covers only the hosts Al, Fe, Ni, Cu, Ag, Ta and W."], "members": [{"member": "Al", "note": "Its record lists doubts.", "RPBE": 0.16}, {"member": "Ni", "note": "Its record lists doubts.", "RPBE": 0.13, "r²SCAN": 0.16}, {"member": "Cu", "PBEsol": 0.12, "r²SCAN": 0.13, "RPBE": 0.1}, {"member": "Rh"}, {"member": "Pd", "PBEsol": 0.16, "RPBE": 0.14}, {"member": "Ag", "PBEsol": 0.09, "r²SCAN": 0.1, "RPBE": 0.07}, {"member": "Ir"}, {"member": "Pt"}, {"member": "Au", "PBEsol": 0.2, "r²SCAN": 0.16, "RPBE": 0.14}]}]}